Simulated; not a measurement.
{"formula": "Cd2AuGaTe4", "space_group": "I-42m", "property": "effective masses", "method": {"name": "r²SCAN+rVV10 without spin–orbit coupling or phonons, as the bare bands' conductivity masses, averaged over each edge's carriers at 300 K", "program": "The DFT code and BoltzTraP2 26.3.1", "known_error": "In our tests against HSE06 with spin–orbit coupling, r²SCAN's mean masses were 8% off for the electrons of 12 semiconductors and 13% off for the holes of nine, which were mostly too light."}, "notes": ["A carrier's mass is the harmonic mean over directions.", "The distance to the next band is the least at one k-point, among the states within 0.1 eV of the edge.", "A density-of-states mass gives the effective density of states at 300 K, and can lie under the conductivity mass where a band isn't parabolic.", "Spin–orbit coupling on its heavy atoms can change the masses markedly.", "The remaining notes are on the crystal's structure and ground state.", "The ground state's two gaps alone don't show whether spin–orbit coupling has inverted the bands.", "Without spin–orbit coupling, a narrow gap in r²SCAN+rVV10 of a compound of Sb, Te, Hg or Tl can be too wide as well as too narrow.", "With spin–orbit coupling a gap in r²SCAN+rVV10 is usually too narrow, unless the bands are inverted, so it needn't be nearer the real one than the gap without."], "values": {"electron_mass_mₑ": 0.057, "electron_masses_by_direction_mₑ": {"in the ab plane": 0.059, "along c": 0.053}, "electron_density_of_states_mass_mₑ": 0.051, "effective_density_of_conduction_states_at_300_K_per_cm3": 2.9e+17, "conduction_bottom_at": "Γ", "distance_to_the_next_conduction_band_eV": 1.76, "hole_mass_mₑ": 0.45, "hole_masses_by_direction_mₑ": {"in the ab plane": 0.55, "along c": 0.33}, "hole_density_of_states_mass_mₑ": 0.56, "effective_density_of_valence_states_at_300_K_per_cm3": 1.1e+19, "valence_top_at": "Γ", "distance_to_the_next_valence_band_eV": 0.04}, "structure": {"cell": {"a": 6.36, "c": 12.644}, "sites": [["Au", "2a", 0, 0, 0], ["Cd", "4d", 0, 0.5, 0.25], ["Ga", "2b", 0, 0, 0.5], ["Te", "8i", 0.2571, 0.2571, 0.1168]], "relaxed_in": "r²SCAN+rVV10", "starting_structure": "a guess, made by putting other elements into a known structure and scaling its cell"}, "ground_state": {"method": "r²SCAN+rVV10", "program": "dft", "energy_above_hull_meV_per_atom": 42, "magnetic_order": "none"}, "run_times": {"this_property": ["r²SCAN+rVV10 single point with band energies (8 atoms, 5×5×5 k-mesh, bands at 27 k-points): 23 s on 4 vCPUs (Intel Xeon).", "r²SCAN+rVV10 single point with band energies, 5 runs (8 atoms, 5×5×5 k-mesh): from 7 s (bands at 219 k-points) to 19 s (bands at 105 k-points) on 16 vCPUs, summing to 63 s.", "BoltzTraP2, band interpolation and Boltzmann transport (8 atoms, 4 bands, 501 irreducible k-points): 9 s on 4 vCPUs (AMD EPYC).", "Together these used 19 vCPU-minutes."]}}